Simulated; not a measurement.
{"formula": "Rb2LiAg3F12", "space_group": "R-3", "property": "Bader charges", "method": {"name": "r²SCAN, with Bader's analysis of the density", "program": "our DFT code", "known_error": "In our tests on over 100 crystals, our DFT code's and VASP's mean charges of an element differed by 0.01 e in the median, and by about 0.3 e at most, in perchlorates, where our DFT code's match a calculation with all the electrons."}, "notes": ["A Bader charge is not an oxidation state: in a salt it's usually smaller, and in an alloy it also counts how the atoms share the space.", "Our own script averages the atoms' charges, and gives any maximum of the density on a bond between two like atoms of a non-metal or metalloid to those atoms.", "The remaining notes are on the crystal's structure and ground state.", "In our tests on oxides and fluorides of Cu or Ag that is beyond divalent, the gap in r²SCAN was typically 45 to 65% narrower than HSE06's, which may itself be too wide."], "structure": {"cell": {"a": 7.619, "c": 16.431}, "sites": [["Rb", "6c", 0, 0, 0.3691], ["Li", "3a", 0, 0, 0], ["Ag", "9d", 0.5, 0, 0.5], ["F", "18f", -0.0036, 0.2122, 0.9275], ["F", "18f", 0.068, 0.5956, 0.9]], "relaxed_in": "r²SCAN", "starting_structure": "a guess, made by putting other elements into another crystal's structure, and relaxing or resizing it with learned potentials"}, "values": {"mean_charges_e": {"Rb": 0.93, "Li": 0.92, "Ag": 1.53, "F": -0.61}, "mean_basin_volumes_Å3": {"Rb": 26.0, "Li": 3.0, "Ag": 13.8, "F": 14.7}}, "ground_state": {"method": "r²SCAN", "program": "our DFT code", "energy_above_hull_meV_per_atom": 0, "magnetic_order": "none"}, "run_times": {"this_property": ["Our DFT code, r²SCAN single point with Bader charges (18 atoms, 162 k-points): 9 s on 16 vCPUs (Intel Xeon)."]}}